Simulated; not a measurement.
{"material": "Pnma CaSnO₃(001) on P-4m2 InGaP₂(100) [zincblende (110)]", "family": "junctions of semiconductors and insulators", "design": {"substrate": "InGaP2", "film": "CaSnO3", "fit": 1}, "method": "One abrupt interface between two stoichiometric slabs in vacuum, at 0 K, with the film strained to the substrate. Indices are on the axes of each space group's standard setting. Each crystal was relaxed beforehand in r²SCAN+rVV10 in VASP. The learned potential PET-MAD ranked its faces and endings, and with D3 chose the arrangement, and but for magnetic metals and some other magnets set the film's thinning and inner displacements and each slab's far face, which DFT holds as they are. r²SCAN+rVV10 in our DFT code (PAW, 480 eV, dipole correction) relaxed up to 6 Å on each side of the interface, and the same atoms of each slab alone, for up to three pairs of endings. The values are those of the pair with the highest work of separation less the cost of its two cuts, which is the potential's less what the bare slabs gain in DFT. Band edges are those of the unstrained bulk crystals in HSE06, plus any spin–orbit shift from r²SCAN in VASP, lined up by the atoms' potentials in each slab's middle, and followed to the interface along any field there.", "check_against_measurements": {"summary": "The valence offsets were compared with published measurements on 103 pairs, whatever face was measured, and the conduction offsets on 40, many of them derived from measured gaps. They were 0.91 and 0.93 eV off (root mean square). Half of the valence offsets were within 0.38 eV, but 19 missed by over 1 eV, and the worst by 3.9 eV. Sorted afterwards, those with a face that is said to be made neutral by a partly filled plane, or with a warning of a field, did no better than predicting no change, and those with a gap of over 6 eV were about 1.2 eV off. The work and the dipole are unchecked. About a fifth of the library was added after this comparison: most of its magnets, ordered alloys and semimetals, every crystal of over 24 atoms, and those with Pr, Nd or a noble gas.", "properties": {"valence offset": {"bar": "missed, with a mean error in a change of 0.92 eV, against a bar of 0.35 and 1.76 for predicting no change", "least_change_taken_as_resolved": "0.95 eV"}, "conduction offset": {"bar": "missed, with a mean error in a change of 0.70 eV, against a bar of 0.35 and 1.42 for predicting no change", "least_change_taken_as_resolved": "0.95 eV"}}}, "warnings": ["Under this face, InGaP₂'s ordered cell has planes with unlike shares of In and Ga, where a random alloy's are alike. So its bare levels and the values belong to this ordering and ending, and needn't be the alloy's.", "InGaP₂ is a small ordered cell, which stands for a crystal whose mixed atoms are usually disordered. Its gap and band edges may differ from a random one's by a few tenths of an eV.", "Nothing tests how far the two crystals would react in time, or whether this interface could be grown. Other faces, endings or oxygen contents can give very different values."], "substrate": {"formula": "InGaP2", "space_group": "P-4m2", "lattice_lengths_A": [3.985, 3.985, 5.709], "face": "(100)", "cells_in_the_ending": 1, "outer_planes_before_relaxing": "GaP, InP at 2.0 Å", "on_the_relaxed_bare_face": "each element's outermost atom lies at a depth of 0.0 Å for P, 0.7 Å for Ga and 2.1 Å for In", "hse06_gap_eV": 1.78, "r2scan_rvv10_gap_without_spin_orbit_coupling_eV": 1.39, "spin_orbit_coupling_included": true, "bare_ionisation_energy_eV": 5.76, "bare_electron_affinity_eV": 3.98}, "film": {"formula": "CaSnO3", "space_group": "Pnma", "lattice_lengths_A": [5.683, 7.885, 5.51], "face": "(001)", "cells_in_the_ending": 1, "outer_planes_before_relaxing": "O₂, O at 0.5 Å, Ca₂Sn₂ at 1.1 Å, O at 1.7 Å", "on_the_relaxed_bare_face": "each element's outermost atom lies at a depth of 0.0 Å for O, 0.5 Å for Ca and 0.9 Å for Sn", "note": "The lattice lengths are the unstrained crystal's, and the bare levels the strained film's.", "hse06_gap_eV": 4.21, "r2scan_rvv10_gap_without_spin_orbit_coupling_eV": 3.25, "spin_orbit_coupling_included": true, "bare_ionisation_energy_eV": 7.56, "bare_electron_affinity_eV": 3.35}, "fit": "1 cell of CaSnO₃(001) on 2 of InGaP₂(100), with [100] along [001], in 45.5 Å² and 118 atoms; the film is strained by +1.1% and +0.5% in the plane and −0.5% along its normal", "values": {"valence_offset_eV": -2.56, "conduction_offset_eV": -0.13, "work_of_separation_J_per_m2": 1.46, "shortest_distance_across_A": 1.89, "interface_dipole_eV": -0.76, "alignment": "between types I and II, as the two conduction edges are nearly level"}, "standard_errors": {"work_of_separation_J_per_m2": 0.02, "valence_offset_eV": 0.09, "conduction_offset_eV": 0.09, "interface_dipole_eV": 0.08, "shortest_distance_across_A": 0.17}, "definitions": {"valence_offset_eV": "The film's valence edge less the substrate's.", "conduction_offset_eV": "The film's conduction edge less the substrate's.", "work_of_separation_J_per_m2": "The energy to part the interface into two relaxed slabs, with the film still strained.", "shortest_distance_across_A": "The shortest distance between an atom of the substrate and one of the film.", "interface_dipole_eV": "How far joining raises the film's levels against the substrate's, from where a common vacuum level puts them.", "standard_errors": "Rough allowances for tied endings, a field in a slab, charge in r²SCAN's bands or a semimetal's gap on the k-mesh. They aren't statistical, and leave out the method's own error."}, "search": ["the learned potential PET-MAD, with D3's dispersion, relaxed 32 placings of 2 pairs of endings, and has a work of separation of 1.46 J/m² for this one", "InGaP₂ ends, before relaxing and in one cell of its face, in GaP, InP at 2.0 Å", "CaSnO₃ ends, before relaxing and in one cell of its face, in O₂, O at 0.5 Å, Ca₂Sn₂ at 1.1 Å, O at 1.7 Å", "InGaP₂'s indices are on its ordered cell's axes, and its (100) is the (110) face of its parent zincblende"], "other_endings": ["in the same DFT with InGaP₂ ending in InP, GaP at 2.0 Å, which ranks 0.04 J/m² behind: valence offset −2.73 eV, conduction offset −0.30 eV, dipole −0.59 eV and work of separation 1.43 J/m², with a bare ionisation energy of 5.42 eV for InGaP₂ and O–In nearest across (its joined cell's furthest atom, of Ca, moved 0.57 Å)", "another pair of endings ties with the first, in this ranking or in the potential's alone, so its values could have come first"], "bonding": "shortest distance across 1.89 Å (O–Ga, the film's atom first); contacts within 1.17 times their covalent radii and 0.7 Å of both atoms' shortest: O–Ga 4.4 per nm² at 1.89–1.95 Å, Sn–P 4.4 per nm² at 2.64–2.76 Å, Ca–P 2.2 per nm² at 3.17 Å", "structure": {"cell_A": [[0.0, 5.709, 0.0], [-7.969, 0.0, 0.0], [0.0, 0.0, 56.0]], "symbols": "In P Ga P In P Ga P In P Ga P In P Ga P In P Ga P In P Ga P In P Ga P In P Ga P In P Ga P In P Ga P In P Ga P In P Ga P O O O Ca Sn Sn Ca O O O O O O Ca Sn Sn Ca O O O O O O Ca Sn Sn Ca O O O O O O Ca Sn Sn Ca O O O O O O Ca Sn Sn Ca O O O O O O Ca Sn Sn Ca O O O O O O Ca Sn Sn Ca O O O", "substrate_atoms": 48, "positions_from_the_learned_potential_A": [[-3.99, 5.31, 7.7], [-2.0, 3.95, 7.13], [-1.99, 2.84, 9.24], [-3.98, 1.53, 9.27], [-3.98, 5.7, 11.3], [-1.99, 4.13, 11.27], [-1.99, 2.85, 13.27], [-3.98, 1.55, 13.27], [-3.98, 0.0, 15.26], [-1.99, 4.16, 15.26], [-1.99, 2.85, 17.26], [-3.98, 1.55, 17.26], [-3.98, 0.0, 19.25], [-1.99, 4.16, 19.25], [-1.99, 2.85, 21.24], [-3.98, 1.55, 21.24], [-3.98, 0.0, 23.23], [-1.99, 4.16, 23.23], [-1.95, 2.87, 25.23], [-3.97, 1.58, 25.2], [-3.99, 5.67, 27.14], [-2.0, 4.17, 27.23], [-2.07, 2.66, 29.06], [-4.03, 1.36, 29.2], [-0.01, 5.31, 7.7], [-5.98, 3.95, 7.13], [-5.98, 2.84, 9.24], [-7.97, 1.53, 9.27], [-7.97, 5.7, 11.3], [-5.98, 4.13, 11.27], [-5.98, 2.85, 13.27], [0.0, 1.55, 13.27], [0.0, 0.0, 15.26], [-5.98, 4.16, 15.26], [-5.98, 2.85, 17.26], [0.0, 1.55, 17.26], [0.0, 0.0, 19.25], [-5.98, 4.16, 19.25], [-5.98, 2.85, 21.24], [0.0, 1.55, 21.24], [0.0, 0.0, 23.23], [-5.98, 4.16, 23.23], [-6.02, 2.8, 25.16], [-0.02, 1.49, 25.28], [-7.97, 5.69, 27.41], [-5.99, 4.21, 27.01], [-5.79, 2.97, 28.92], [-7.84, 1.71, 29.25], [-0.32, 0.84, 48.87], [-4.14, 0.84, 48.87], [-6.22, 3.03, 48.63], [-2.23, 5.47, 48.13], [-4.3, 2.56, 47.93], [-0.16, 2.56, 47.93], [-6.22, 5.44, 48.39], [-2.23, 3.07, 47.84], [-7.86, 4.4, 46.97], [-4.58, 4.4, 46.97], [-7.86, 1.69, 46.14], [-4.57, 1.69, 46.14], [-2.23, 0.12, 45.86], [-6.22, 3.05, 45.27], [-4.23, 5.57, 45.28], [-0.24, 5.57, 45.28], [-2.23, 2.43, 45.18], [-6.22, 5.34, 44.72], [-0.68, 3.89, 44.17], [-3.78, 3.89, 44.17], [-0.67, 0.99, 43.59], [-3.8, 0.99, 43.59], [-6.22, 2.48, 43.07], [-2.23, 5.25, 42.6], [-4.23, 2.7, 42.52], [-0.24, 2.7, 42.52], [-6.22, 0.15, 42.43], [-2.23, 2.92, 41.96], [-7.78, 4.41, 41.44], [-4.66, 4.41, 41.44], [-7.78, 1.56, 40.85], [-4.65, 1.56, 40.85], [-2.23, 0.06, 40.33], [-6.22, 3.01, 39.86], [-4.23, 5.56, 39.78], [-0.24, 5.56, 39.78], [-2.23, 2.39, 39.69], [-6.22, 5.34, 39.22], [-0.67, 3.85, 38.7], [-3.8, 3.85, 38.7], [-0.67, 0.99, 38.11], [-3.8, 0.99, 38.11], [-6.22, 2.48, 37.59], [-2.23, 5.25, 37.12], [-4.23, 2.7, 37.04], [-0.24, 2.7, 37.04], [-6.22, 0.15, 36.95], [-2.23, 2.92, 36.48], [-7.78, 4.41, 35.96], [-4.66, 4.41, 35.96], [-7.77, 1.54, 35.39], [-4.64, 1.56, 35.34], [-2.25, 0.06, 34.86], [-6.24, 3.01, 34.45], [-4.23, 5.55, 34.27], [-0.25, 5.56, 34.3], [-2.27, 2.39, 34.25], [-6.23, 5.29, 33.7], [-0.7, 3.82, 33.33], [-3.81, 3.85, 33.17], [-0.74, 1.07, 32.66], [-3.75, 0.94, 32.57], [-6.22, 2.27, 32.22], [-2.09, 5.33, 31.51], [-4.28, 2.66, 31.61], [-0.17, 2.77, 31.66], [-6.27, 5.68, 31.39], [-2.29, 3.05, 30.94], [-0.04, 4.5, 30.71], [-5.07, 4.01, 30.32]], "relaxed_positions_A": [[-3.99, 5.31, 7.7], [-2.0, 3.95, 7.13], [-1.99, 2.84, 9.24], [-3.98, 1.53, 9.27], [-3.98, 5.7, 11.3], [-1.99, 4.13, 11.27], [-1.99, 2.85, 13.27], [-3.98, 1.55, 13.27], [-3.98, 0.0, 15.26], [-1.99, 4.16, 15.26], [-1.99, 2.85, 17.26], [-3.98, 1.55, 17.26], [-3.98, 0.0, 19.25], [-1.99, 4.16, 19.25], [-1.99, 2.85, 21.24], [-3.98, 1.55, 21.24], [-3.98, 0.0, 23.23], [-1.99, 4.16, 23.23], [-1.96, 2.87, 25.23], [-3.97, 1.58, 25.21], [-3.99, 5.67, 27.13], [-2.0, 4.16, 27.26], [-2.09, 2.65, 29.08], [-4.06, 1.34, 29.23], [-0.01, 5.31, 7.7], [-5.98, 3.95, 7.13], [-5.98, 2.84, 9.24], [-7.97, 1.53, 9.27], [-7.97, 5.7, 11.3], [-5.98, 4.13, 11.27], [-5.98, 2.85, 13.27], [0.0, 1.55, 13.27], [0.0, 0.0, 15.26], [-5.98, 4.16, 15.26], [-5.98, 2.85, 17.26], [0.0, 1.55, 17.26], [0.0, 0.0, 19.25], [-5.98, 4.16, 19.25], [-5.98, 2.85, 21.24], [0.0, 1.55, 21.24], [0.0, 0.0, 23.23], [-5.98, 4.16, 23.23], [-6.02, 2.8, 25.16], [-0.02, 1.49, 25.3], [-7.97, 5.69, 27.41], [-5.99, 4.22, 27.02], [-5.78, 2.99, 28.95], [-7.85, 1.72, 29.26], [-0.31, 0.83, 48.88], [-4.13, 0.83, 48.88], [-6.21, 3.02, 48.64], [-2.22, 5.46, 48.14], [-4.29, 2.55, 47.94], [-0.16, 2.55, 47.94], [-6.21, 5.43, 48.4], [-2.23, 3.06, 47.85], [-7.85, 4.39, 46.98], [-4.57, 4.39, 46.98], [-7.85, 1.68, 46.15], [-4.57, 1.68, 46.15], [-2.22, 0.12, 45.87], [-6.21, 3.04, 45.28], [-4.22, 5.56, 45.29], [-0.23, 5.56, 45.29], [-2.23, 2.42, 45.19], [-6.21, 5.33, 44.73], [-0.68, 3.88, 44.17], [-3.78, 3.88, 44.17], [-0.66, 0.98, 43.6], [-3.79, 0.98, 43.6], [-6.21, 2.48, 43.08], [-2.22, 5.24, 42.61], [-4.22, 2.69, 42.52], [-0.23, 2.69, 42.52], [-6.21, 0.15, 42.44], [-2.23, 2.91, 41.97], [-7.77, 4.4, 41.45], [-4.65, 4.4, 41.45], [-7.77, 1.55, 40.86], [-4.65, 1.55, 40.86], [-2.23, 0.05, 40.34], [-6.21, 3.0, 39.86], [-4.22, 5.55, 39.78], [-0.23, 5.55, 39.78], [-2.22, 2.38, 39.7], [-6.21, 5.33, 39.23], [-0.66, 3.84, 38.71], [-3.79, 3.84, 38.71], [-0.66, 0.98, 38.12], [-3.79, 0.98, 38.12], [-6.21, 2.48, 37.6], [-2.22, 5.24, 37.13], [-4.22, 2.69, 37.04], [-0.23, 2.69, 37.04], [-6.21, 0.15, 36.96], [-2.23, 2.91, 36.49], [-7.77, 4.4, 35.97], [-4.65, 4.4, 35.97], [-7.75, 1.52, 35.41], [-4.64, 1.55, 35.37], [-2.24, 0.06, 34.88], [-6.23, 3.01, 34.45], [-4.22, 5.54, 34.28], [-0.25, 5.56, 34.31], [-2.26, 2.37, 34.25], [-6.22, 5.29, 33.71], [-0.67, 3.8, 33.36], [-3.81, 3.83, 33.22], [-0.74, 1.06, 32.68], [-3.73, 0.95, 32.6], [-6.2, 2.27, 32.24], [-2.08, 5.35, 31.47], [-4.27, 2.67, 31.63], [-0.16, 2.77, 31.67], [-6.27, 5.69, 31.4], [-2.3, 3.07, 30.97], [-0.03, 4.51, 30.73], [-5.06, 4.03, 30.36]], "largest_force_eV_per_A": 0.053}, "run_times": ["structure search with the learned potential PET-MAD and D3 (118 atoms): 460 s on 16 vCPUs (Intel Xeon).", "r²SCAN+rVV10 potentials and edges of a bulk crystal in our DFT code, 2 runs (4 to 20 atoms): 5 to 6 s each on 16 vCPUs (AMD EPYC).", "HSE06 band edges of a bulk crystal in our DFT code (4 atoms): 8 s on 16 vCPUs (AMD EPYC).", "HSE06 band edges of a bulk crystal in our DFT code (20 atoms): 8 s on 60 vCPUs (AMD EPYC).", "r²SCAN+rVV10 relaxation of a slab in our DFT code, 5 runs (48 to 118 atoms): 38 to 1,064 s each on 16 vCPUs (AMD EPYC, Intel Xeon).", "r²SCAN+rVV10 single point of a slab in our DFT code, 5 runs (48 to 118 atoms): 27 to 227 s each on 16 vCPUs (AMD EPYC)."]}